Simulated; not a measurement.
{"material": "Pnnm PtGe₂(101) on F-43m ScPdSb(100)", "family": "metals on semiconductors and insulators", "design": {"substrate": "ScPdSb", "film": "PtGe2", "fit": 1}, "method": "One abrupt interface between two stoichiometric slabs in vacuum, at 0 K, with the film strained to the substrate. Indices are on the axes of each space group's standard setting. Each crystal was relaxed beforehand in r²SCAN+rVV10 in VASP. The learned potential PET-MAD ranked its faces and endings, and with D3 chose the arrangement, and but for magnetic metals and some other magnets set the film's thinning and inner displacements and each slab's far face, which DFT holds as they are. r²SCAN+rVV10 in our DFT code (PAW, 480 eV, dipole correction) relaxed up to 6 Å on each side of the interface, and the same atoms of each slab alone, for up to three pairs of endings. The values are those of the pair with the highest work of separation less the cost of its two cuts, which is the potential's less what the bare slabs gain in DFT. Band edges are those of the unstrained bulk crystals in HSE06, plus any spin–orbit shift from r²SCAN in VASP, lined up by the atoms' potentials in each slab's middle, and followed to the interface along any field there.", "check_against_measurements": {"summary": "The barriers were compared with published measurements on 249 pairs, whatever face was measured and with a pair's two barriers related by its measured gap, and were 0.45 eV off for electrons and 0.53 for holes (root mean square), with the largest misses on wide gaps. Their differences between two substrates under one metal beat predicting none, though for electrons only narrowly without the gaps of over 5 eV, but those between two metals on one substrate didn't: they were 0.44 eV off against 0.38, though 70% of those measured at 0.2 eV or more had the right sign. The works were compared with those of 62 pairs, mostly from liquid drops on ceramics or glass and then raised by 28% (the median by which the solid metals' calculated surface energies exceed their liquids' measured surface tensions), and were 0.76 J/m² too high on average, most of all on nitrides, SiC and diamond, and their differences were worse than predicting none (1.04 against 0.54 J/m²). The dipole is unchecked. Where two metals' barriers were calculated to differ by 0.65 eV or more, the measured difference was typically a third of that, so a ranking of metals is the calculation's, and may not hold in real contacts. The 25 electron barriers that were calculated at 0.6 eV or less, with 1.5 eV or more for holes, were 0.5 eV too low on average. About a fifth of the library was added after this comparison: most of its magnets, ordered alloys and semimetals, every crystal of over 24 atoms, and those with Pr, Nd or a noble gas. Eleven electron barriers with those metals, seven of them Cr's, were then 0.77 eV off, or 0.43 without Cr on BN, which was 2.2 eV too low. Three more were stopped unfinished.", "properties": {"electron barrier": {"bar": "missed, with an error in a change of substrate of 0.63 eV, against a bar of 0.40 and 1.31 for predicting no change", "least_change_taken_as_resolved": "0.65 eV"}, "hole barrier": {"bar": "missed, with an error in a change of substrate of 0.80 eV, against a bar of 0.40 and 1.71 for predicting no change", "least_change_taken_as_resolved": "0.8 eV"}}, "failed": {"a barrier's change between two metals on one substrate": "an error of 0.44 eV, against a bar of 0.40 and 0.38 for predicting no change", "work of separation": "an error in a change of 1.04 J/m², against a bar of 0.45 and 0.54 for predicting no change"}}, "known_limit": "Against measurements of liquid metals on crystals with a gap, this method's works of separation did worse than predicting no change. They are those of ideal, clean faces, and can be many times the measured ones, above all on diamond, SiC and nitrides. Our DFT code often warns that a k-mesh, which is shifted off Γ, lacks the crystal's symmetry. For 107 bulk crystals with that warning, the HSE06 gaps were within 0.1 eV of VASP's. Its effect on the slabs is untested.", "warnings": ["Nothing tests how far the two crystals would react in time, or whether this interface could be grown. Other faces, endings or oxygen contents can give very different values."], "caution": "Some of these results are doubtful; see the notes after them.", "substrate": {"formula": "ScPdSb", "space_group": "F-43m", "lattice_lengths_A": [6.328, 6.328, 6.328], "face": "(100)", "cells_in_the_ending": 2, "outer_planes_before_relaxing": "Pd, Sc₂Sb₂ at 1.6 Å", "on_the_relaxed_bare_face": "each element's outermost atom lies at a depth of 0.0 Å for Pd, 1.1 Å for Sb and 1.3 Å for Sc", "hse06_gap_eV": 0.4, "r2scan_rvv10_gap_without_spin_orbit_coupling_eV": 0.33, "spin_orbit_coupling_included": true, "bare_ionisation_energy_eV": 3.82, "bare_electron_affinity_eV": 3.42}, "film": {"formula": "PtGe2", "space_group": "Pnnm", "lattice_lengths_A": [5.759, 6.216, 2.939], "face": "(101)", "cells_in_the_ending": 1, "outer_planes_before_relaxing": "Ge₂, Pt₂ at 0.4 Å, Ge₂ at 0.9 Å, Ge₂ at 2.6 Å", "on_the_relaxed_bare_face": "each element's outermost atom lies at a depth of 0.0 Å for Ge and 0.0 Å for Pt", "note": "The lattice lengths are the unstrained crystal's, and the bare levels the strained film's.", "bare_work_function_eV": 4.55}, "fit": "1 cell of PtGe₂(101) on 2 of ScPdSb(100), with [10-1] along [001], in 40.0 Å² and 72 atoms; the film is strained by +1.8% and −2.1% in the plane and +0.2% along its normal", "values": {"electron_barrier_eV": 0.55, "hole_barrier_eV": -0.15, "work_of_separation_J_per_m2": 2.07, "shortest_distance_across_A": 2.52, "interface_dipole_eV": 0.57}, "standard_errors": {"electron_barrier_eV": 0.2, "hole_barrier_eV": 0.2, "interface_dipole_eV": 0.2}, "definitions": {"electron_barrier_eV": "The substrate's conduction edge less the Fermi level.", "hole_barrier_eV": "The Fermi level less the substrate's valence edge.", "work_of_separation_J_per_m2": "The energy to part the interface into two relaxed slabs, with the film still strained.", "shortest_distance_across_A": "The shortest distance between an atom of the substrate and one of the film.", "interface_dipole_eV": "How far joining raises the film's levels against the substrate's, from where a common vacuum level puts them.", "standard_errors": "Rough allowances for tied endings, a field in a slab, charge in r²SCAN's bands or a semimetal's gap on the k-mesh. They aren't statistical, and leave out the method's own error."}, "search": ["the learned potential PET-MAD, with D3's dispersion, relaxed 32 placings, and has a work of separation of 2.29 J/m² for this one", "ScPdSb(100) is made neutral by a partly filled outer plane, and ends, before relaxing and in 2 cells of its face, in Pd, Sc₂Sb₂ at 1.6 Å", "PtGe₂ ends, before relaxing and in one cell of its face, in Ge₂, Pt₂ at 0.4 Å, Ge₂ at 0.9 Å, Ge₂ at 2.6 Å"], "other_endings": [], "bonding": "shortest distance across 2.52 Å (Ge–Pd, the film's atom first); contacts within 1.17 times their covalent radii and 0.7 Å of both atoms' shortest: Ge–Pd 7.5 per nm² at 2.52–2.95 Å, Pt–Sc 5.0 per nm² at 2.82 Å, Pt–Pd 5.0 per nm² at 2.82–2.83 Å, Ge–Sb 2.5 per nm² at 2.89 Å, Ge–Sc 5.0 per nm² at 3.13–3.16 Å", "structure": {"cell_A": [[4.475, 4.475, 0.0], [-4.475, 4.475, 0.0], [0.0, 0.0, 48.0]], "symbols": "Pd Sc Sb Sc Sb Pd Pd Sc Sb Sc Sb Pd Pd Sc Sb Sc Sb Pd Pd Sc Sb Sc Sb Pd Pd Sc Sb Sc Sb Pd Pd Sc Sb Sc Sb Pd Pd Sc Sb Sc Sb Pd Ge Ge Pt Pt Ge Ge Ge Ge Pt Pt Ge Ge Ge Ge Pt Pt Ge Ge Ge Ge Pt Pt Ge Ge Ge Ge Pt Pt Ge Ge", "substrate_atoms": 42, "positions_from_the_learned_potential_A": [[-2.23, 4.47, 7.07], [4.4, 4.48, 8.34], [2.24, 6.57, 8.18], [0.07, 4.47, 8.34], [2.24, 2.37, 8.18], [-0.0, 6.71, 9.87], [0.0, 2.24, 9.87], [2.24, 2.24, 11.4], [-0.0, 4.47, 11.43], [2.24, 6.71, 11.4], [0.0, 8.95, 11.43], [-2.24, 4.47, 12.99], [2.24, 4.47, 12.99], [-4.47, 4.47, 14.57], [2.24, 6.71, 14.57], [0.0, 4.47, 14.57], [-2.24, 6.71, 14.57], [-0.0, 6.71, 16.15], [0.0, 2.24, 16.15], [-2.24, 6.71, 17.74], [0.0, 4.47, 17.74], [-2.24, 2.24, 17.74], [-4.47, 4.47, 17.74], [-2.24, 4.47, 19.32], [2.24, 4.47, 19.32], [-4.47, 4.47, 20.9], [-2.24, 2.24, 20.9], [0.0, 4.47, 20.9], [-2.24, 6.71, 20.9], [0.0, 6.71, 22.48], [0.0, 2.24, 22.48], [-2.24, 6.71, 24.03], [0.0, 4.48, 24.07], [2.24, 6.71, 24.03], [4.47, 4.47, 24.07], [-2.24, 4.5, 25.62], [2.23, 4.42, 25.64], [-0.04, 8.73, 27.38], [2.13, 6.71, 27.06], [-0.04, 4.65, 27.36], [2.1, 2.21, 27.17], [-0.17, 2.19, 28.57], [0.77, 1.77, 40.93], [1.97, 5.05, 40.93], [-0.19, 4.0, 40.58], [-0.27, 8.56, 40.58], [-1.22, 6.26, 40.46], [-2.49, 3.06, 40.46], [-0.34, 0.66, 38.38], [0.85, 3.94, 38.37], [-1.43, 2.88, 38.05], [-1.41, 7.33, 38.05], [-2.45, 5.11, 37.62], [0.83, 6.31, 37.63], [3.17, 4.16, 35.86], [-0.14, 2.98, 35.84], [2.09, 6.38, 35.4], [-2.38, 6.38, 35.4], [-3.47, 4.13, 34.95], [-0.15, 5.31, 34.97], [2.21, 3.21, 33.23], [-1.09, 2.01, 33.19], [1.14, 5.42, 32.78], [-3.34, 5.43, 32.78], [0.08, 7.64, 32.38], [-1.11, 4.36, 32.38], [1.31, 2.21, 30.57], [2.41, 5.43, 30.45], [0.17, 4.49, 30.18], [-4.3, 4.38, 30.18], [-0.86, 6.68, 29.6], [-2.07, 3.39, 29.85]], "relaxed_positions_A": [[-2.23, 4.47, 7.07], [4.4, 4.48, 8.34], [2.24, 6.57, 8.18], [0.07, 4.47, 8.34], [2.24, 2.37, 8.18], [-0.0, 6.71, 9.87], [0.0, 2.24, 9.87], [2.24, 2.24, 11.4], [-0.0, 4.47, 11.43], [2.24, 6.71, 11.4], [0.0, 8.95, 11.43], [-2.24, 4.47, 12.99], [2.24, 4.47, 12.99], [-4.47, 4.47, 14.57], [2.24, 6.71, 14.57], [0.0, 4.47, 14.57], [-2.24, 6.71, 14.57], [0.0, 6.71, 16.15], [0.0, 2.24, 16.15], [-2.24, 6.71, 17.74], [0.0, 4.47, 17.74], [-2.24, 2.24, 17.74], [-4.47, 4.47, 17.74], [-2.24, 4.47, 19.32], [2.24, 4.47, 19.32], [-4.47, 4.47, 20.9], [-2.24, 2.24, 20.9], [0.0, 4.47, 20.9], [-2.24, 6.71, 20.9], [0.0, 6.71, 22.48], [0.0, 2.24, 22.48], [-2.23, 6.71, 24.04], [0.0, 4.48, 24.08], [2.24, 6.71, 24.04], [4.47, 4.48, 24.08], [-2.24, 4.52, 25.62], [2.24, 4.43, 25.64], [-0.04, 8.74, 27.4], [2.15, 6.72, 27.06], [-0.02, 4.64, 27.4], [2.1, 2.22, 27.18], [-0.17, 2.2, 28.59], [0.73, 1.73, 40.96], [1.93, 5.0, 40.96], [-0.23, 3.96, 40.61], [-0.31, 8.51, 40.6], [-1.26, 6.22, 40.49], [-2.52, 3.01, 40.49], [-0.38, 0.62, 38.4], [0.81, 3.9, 38.4], [-1.47, 2.84, 38.07], [-1.45, 7.28, 38.07], [-2.49, 5.07, 37.65], [0.79, 6.27, 37.66], [3.14, 4.11, 35.88], [-0.18, 2.93, 35.87], [2.05, 6.34, 35.43], [-2.42, 6.33, 35.43], [-3.51, 4.08, 34.98], [-0.19, 5.27, 34.99], [2.18, 3.17, 33.26], [-1.13, 1.97, 33.21], [1.09, 5.39, 32.84], [-3.36, 5.4, 32.82], [0.03, 7.64, 32.41], [-1.12, 4.31, 32.39], [1.33, 2.21, 30.61], [2.42, 5.41, 30.48], [0.19, 4.49, 30.21], [-4.29, 4.39, 30.21], [-0.86, 6.67, 29.64], [-2.05, 3.4, 29.89]], "largest_force_eV_per_A": 0.016}, "notes_on_the_results": {"warnings": ["ScPdSb's bare levels, and so the dipole, are those of its partly filled plane, and may be far from a real surface's. So may the line-up, where the crystals hardly bond.", "The Fermi level has reached r²SCAN's own valence band, whose carriers hold it back, so the barriers are less sure. The edges are read just behind the relaxed atoms.", "A negative barrier's size isn't reliable, since the edges were corrected after the charge had settled, and the k-mesh misses the band's extremum. It means that there is little or no barrier, and that the other is about the gap.", "Alone, the slab of PtGe₂ has rearranged, moving an atom of Ge by 1.5 Å. Its bare levels are that slab's, and the work is measured against it."]}, "run_times": ["structure search with the learned potential PET-MAD and D3 (72 atoms): 163 s on 16 vCPUs (AMD EPYC).", "r²SCAN+rVV10 potentials and edges of a bulk crystal in our DFT code (3 atoms): 10 s on 16 vCPUs (Intel Xeon).", "HSE06 band edges of a bulk crystal in our DFT code (3 atoms): 9 s on 16 vCPUs (AMD EPYC).", "r²SCAN+rVV10 relaxation of a slab in our DFT code, 3 runs (30 to 72 atoms): 56 to 319 s each on 16 vCPUs (Intel Xeon).", "r²SCAN+rVV10 single point of a slab in our DFT code, 3 runs (30 to 72 atoms): 32 to 214 s each on 16 vCPUs (Intel Xeon)."]}